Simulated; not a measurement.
{"formula": "EuAu3", "space_group": "Cmcm", "property": "orbital make-up of the electronic states", "method": {"name": "r²SCAN, with Löwdin's projections of the states", "program": "our DFT code", "known_error": "In our tests on 61 crystals, our DFT code and VASP agreed within 0.05 eV on a centre and 1 point on a share nine times in ten, but another choice of orbitals often changes a share by 10 to 60% of itself, and typically moves a centre by 0.1 eV, or by 0.3 for an early metal's d and 0.7 for a metal's p."}, "notes": ["Our DFT code projects the states on free atoms' orbitals, made orthogonal by Löwdin's method, and our own script averages over energy, so counts and shares are approximate.", "A shell's centre is the mean energy of the middle 80% of its filled states, over all its element's atoms, and its marks are the means around their 10% and 90% points. Its count includes its share of the bonds, so a formally empty shell has one too.", "Energies are from the Fermi level, and states are counted down to −12 eV, or −17 for Eu 5d. A shell may have gaps between its marks, so its centre is a mean and needn't be a level. Weight in a distant band can pull a mark far out, and the centre too.", "Densities of states are of both spins, and are converged to about 5%, except beside narrow peaks and in dips. Those at the Fermi level are averaged over about 0.1 eV, so beside a steep edge they take in its tail.", "The rest of the states lies in shells that aren't named, such as most elements' outer s, or in no orbital, as between the atoms. Most metals' empty p shells aren't projected on, so their neighbours' counts and shares take in part of that weight.", "The d shell of Eu is wide enough to take in part of the neighbours' states, so its weight in the filled states and at the Fermi level can be too high.", "These states are calculated without spin–orbit coupling, which would split Au 5d and Eu 4f.", "The remaining notes are on the crystal's structure and ground state.", "r²SCAN puts Eu's filled 4f levels too high, which narrows the gap of a compound of divalent Eu or closes it, and its volume can be 5% too small.", "r²SCAN can choose the wrong magnetic order in a metal."], "caution": "The crystal's structure or ground state is in some doubt; see the notes after the results.", "structure": {"cell": {"a": 4.485, "b": 10.617, "c": 7.39}, "sites": [["Eu", "4c", 0, 0.0779, 0.25], ["Au", "4c", 0, 0.7838, 0.25], ["Au", "8f", 0, 0.3766, 0.0572]], "relaxed_in": "r²SCAN", "starting_structure": "a guess, made by putting other elements into another crystal's structure, and relaxing or resizing it with learned potentials"}, "values": {"filled_shells": {"Eu 5d": {"electrons_per_atom": 1.7, "centre_eV": -3.34, "lower_mark_eV": -6.2, "upper_mark_eV": -0.6}, "Eu 4f": {"electrons_per_atom": 6.8, "centre_eV": -0.28, "lower_mark_eV": -0.4, "upper_mark_eV": -0.2}, "Au 5d": {"electrons_per_atom": 9.7, "centre_eV": -4.33, "lower_mark_eV": -5.8, "upper_mark_eV": -2.7}}, "states_at_the_fermi_level_per_eV_per_atom": 0.47, "mean_states_per_eV_per_atom_in_ranges_from_the_fermi_level": {"−1.5 to 0 eV": 1.42, "−0.3 to 0 eV": 3.85, "0 to 0.3 eV": 0.33, "0 to 1.5 eV": 0.41}, "shares_at_the_fermi_level_percent": {"Eu 4f": 53, "Eu 5d": 14, "Au 5d": 7, "the rest": 26}, "states_at_the_fermi_level_per_eV_per_atom_of_its_element": {"Eu 5d": 0.25, "Eu 4f": 1.0, "Au 5d": 0.043}}, "ground_state": {"method": "r²SCAN", "program": "our DFT code", "energy_above_hull_meV_per_atom": 0, "magnetic_order": "antiferromagnetic"}, "notes_on_the_results": {"notes": ["Within 1.5 eV of the Fermi level the density of states, per eV and atom and averaged over about 0.1 eV, is highest (7.27) at −0.30 eV. It stays above half of that from −0.38 to −0.18 eV. Within 1.5 eV of the Fermi level it is lowest (0.31) at +0.45 eV.", "The remaining notes are on the crystal's structure and ground state.", "Spin–orbit coupling takes the ground state's density of states at the Fermi level from 0.47 to 0.71 per eV per atom. So large a change may come from a sharp peak, and is then unreliable."]}, "run_times": {"this_property": ["Our DFT code, r²SCAN single point with density of states (16 atoms, 175 k-points, 864-point k-mesh for the density of states, spin-polarised): 7.1 min on 16 vCPUs (Intel Xeon)."]}}